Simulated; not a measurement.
{"film": "amorphous In–Sn–Zn oxide (In:Sn:Zn = 4:1:1)", "defect": "an oxygen vacancy", "series": "Oxygen vacancies in amorphous In–Sn–Zn oxide (In:Sn:Zn = 4:1:1), from site to site", "method": "Plane-wave PAW DFT in our DFT code, at the one k-point (¼, ¼, ¼) and at the film's own fixed lattice. r²SCAN found the structures, with the middle of a smooth cutoff at 330 eV in the searches and then at 540 eV. HSE06, DD-PBE0 and HISS are single points at those structures, at 510 eV. DD-PBE0 has 1/ε∞ = 0.248 of exact exchange, by the film's calculated ε∞, and HISS is a double range-separated hybrid. An even number of electrons was relaxed without spin, and then tested for a lower magnetic state in r²SCAN, but in the hybrids only at saddles with a narrow gap. \"HSE06, relaxed\" is no single point, but has each structure converged again in HSE06. At each charge DFT relaxed starting structures about the site, and for a full shell that stayed there a learned potential proposed more. The lowest form at the site was taken, which needn't be the lowest in the cell. Where hops were searched, it then settled, step by step, into any lower minimum that it reaches with its electrons kept, either over less than 0.2 eV or, if that minimum is no hop away, by a way no higher than its lowest hop. Values are for the settled form unless they say otherwise. A vacancy lies at that O site of the perfect film which is left over when all O are matched to those by the least movement, so it can move while trapped electrons stay on some of the same metals. An ionised one often settles at another site, and its main level then includes that move. Annealing, which wasn't done, would let an ionised one find lower sites and the glass close up further about it, and so raise its levels. Where no other start held two electrons, some moved metals or an O by 1 to 3 Å to make room for them, and how fast such a form arises is unknown. A hop moves an O or H by over 1.5 Å to another site, or changes what an H is bonded to. It keeps any trapped electrons at every minimum and saddle on its way, and in r²SCAN has a barrier back of at least 0.15 eV. Its barrier is r²SCAN's highest saddle over the start, with no zero-point energy or correction for images. Where it has several, those within 0.1 eV of that one were tested too, and some lower ones, as where its prefactor is large. Its rate adds the waiting time over any of them that lengthens the wait by a quarter or more in some method. An untested one may still be the slowest. A rate is along that one way, and counts no time in any minimum but the start. A hop's end may fall further. A single hop may be undone, so these aren't the activation energies of diffusion. Climbing-image nudged elastic bands (NEBs) ran towards the likeliest neighbouring minima. A saddle was sought at each hump, and any that converged was relaxed down both sides, until saddles, or NEBs with no hump, joined the two ends, or a few rounds had run. The lowest hops found are given, with each sort of end in turn. Rates are from harmonic transition-state theory with quantum modes and no thermal expansion, times Skodje and Truhlar's tunnelling factor for a parabolic barrier. A prefactor is one saddle's rate divided by exp(−barrier/kT), so it includes the zero-point energy, which the barrier leaves out. Every method's rate has r²SCAN's prefactor, in which any other mode within 15 cm⁻¹ of zero counts as 15. The modes are the whole cell's, at the lower cutoff. Structures and charges are r²SCAN's. A metal counts as bonded to O and to H within 2.65 and 2.45 Å for In, 2.6 and 2.35 Å for Sn and 2.5 and 2.25 Å for Zn. A bond to O is broken or made if it passes that by 0.15 Å on both sides. Coordinates are in Å from the O, the vacant site, the H or the middle of two H.", "film's_making": "The film is modelled by 6 cubic and periodic cells of 150 atoms, with no surface and no hydrogen of their own. They're fully oxidised (In at +3, Sn at +4, Zn at +2), so no cation dopes them, and they have no carriers. A learned potential cooled each from a melt, at 30 K/ps from 1,900 to 700 K, at no pressure. Its cations began mixed at random, and cells so small can't show whether they would separate. r²SCAN relaxed the cells to zero pressure, though a cube keeps a shear stress, mostly of 1 to 2 GPa, and aged them: it put a vacancy (neutral, and +2) or a proton at each O, or a hydride beside each metal atom, relaxed, undid that and relaxed again, and kept forms that were over 0.04 eV lower with no O–O or metal–metal bond. A wider search can still find lower ones. A sputtered or ALD film isn't made so, and its structure may differ.", "known_errors": "A random sample of defects was repeated, across some tens of amorphous oxides of In or Sn with various other cations. At the same structures, 55 r²SCAN barriers differed in VASP by 0.04 eV (root mean square; 5% of their mean). Against the RPA at the same structures, 227 barriers differed by 14% of their mean in r²SCAN, 8% in HSE06, 7% in DD-PBE0 and 18% in HISS (root mean squares). On average r²SCAN's were 7% lower, and HISS's 7% higher. The following tests are of the same methods in amorphous In–Ga–Zn oxides, and not in this film. At 34 sites r²SCAN's search was repeated with twice the effort and another seed. Of their 50 lowest barriers, 37 stayed within 0.05 eV. The rest moved by a median of 24%, and three several-fold, mostly as the defect began in another form. At the full cutoff and with opposite finite differences, 12 hops' r²SCAN prefactors moved by 0.08 of a decade (root mean square; 20%), but the harmonic approximation itself wasn't tested. Converged again in cells eight times as large, in r²SCAN at the lower cutoff, 61 barriers moved by 0.10 eV (root mean square; 12% of their mean), and most where the defect rearranges the film widely. Nine more had saddles whose filled level lay over r²SCAN's conduction edge or within 0.3 eV of it, and at least four of those ionised. Even with their electrons kept at the defect, the nine fell by 25% on average (17% in HSE06 at those structures), and two by over 75%. ", "lab_check": "Nothing that this method gives for defects in this film has been checked against measurements. Against six measured amorphous oxides with Sn or Mg, HSE06's gaps were on average 31% too narrow, and HISS's and DD-PBE0's 12 and 15% off (root mean squares). What follows is of the same method in oxides of In, Ga and Zn alone. We found no measured barrier or rate that is known to be this defect's, so these values are unchecked. Models of films' anneals and transistors' drift that were built on like calculations have missed their tests against measurements.", "cell": {"atoms": "In40 Sn10 Zn10 O90", "side_Å": 12.44, "film's_density_g/cm³": 6.72}, "site": "cell 4, site 105 (In2Zn2), an O that was chosen at random, apart from its cell's others", "charges": [{"charge": "+2", "start": {"vacant_O_site_in_the_perfect_film,_which_isn't_the_chosen_one": {"its_metals_(and_how_many_O_each_has)": "In at 2.15 Å (5 O), In at 2.16 Å (6 O), In at 2.16 Å (5 O), Zn at 2.30 Å (6 O)", "Bader_charge_e": -1.28, "electron's_potential_energy_over_the_mean_at_O_eV": 0.45}}, "search": "20 relaxations at neighbouring places, 54 NEBs and 57 saddles", "hops": [{"hop": "the vacancy moves", "saddles_on_the_way": 2, "film's_change": {"furthest_move": "In by 1.64 Å", "move_over_0.5_Å": "5 In, 15 O and 1 Zn", "bonds_broken": "7 In–O, 2 Sn–O and 4 Zn–O", "bonds_made": "10 In–O, 1 Sn–O and 2 Zn–O"}, "saddle": {"its_unstable_mode_moves_most": "O", "moving_O's_metals": "In at 2.04 Å (6 O), In at 2.05 Å (6 O), In at 2.11 Å (7 O)", "atoms_within_3.5_Å_of_the_moving_O_xyz": "O 0.00 0.00 0.00; In 0.15 2.01 0.31; In -1.50 -1.28 -0.56; In 1.88 -0.82 0.50; O 0.54 -2.45 0.23; O 0.92 1.76 -1.75; Zn 0.82 -0.26 -2.52; O -1.18 -0.23 -2.50; O -0.78 1.54 2.24; O 2.03 1.60 1.24; O -1.95 -1.40 1.57; Zn -1.04 1.74 -2.21; O 1.35 -0.81 2.57; Sn -0.63 -0.54 2.98; O 2.54 -0.87 -1.69; O -1.79 2.71 -0.70", "imaginary_wavenumber_cm⁻¹": 45}, "end": {"metals_about_the_emptied_site": "In3Zn"}, "end_over_the_start_eV": {"r²SCAN": -0.3, "HSE06": -0.36, "DD-PBE0": -0.37, "HISS": -0.5, "HSE06, relaxed": -0.36}, "barrier_eV": {"r²SCAN": 0.24, "HSE06": 0.19, "DD-PBE0": 0.19, "HISS": 0.06, "HSE06, relaxed": 0.21}, "barrier's_range_across_methods": {"eV": 0.18, "percent_of_their_mean": 103}, "zero-point_change_eV": 0.04, "other_saddles_that_slow_it": [{"over_r²SCAN's_highest_eV": {"r²SCAN": -0.01, "HSE06": 0.06, "DD-PBE0": 0.06, "HISS": 0.23}, "imaginary_wavenumber_cm⁻¹": 107, "zero-point_change_eV": -0.02, "prefactor_THz": {"100 °C": 15.0, "250 °C": 14.0, "400 °C": 14.0}}], "rates": {"100 °C": {"prefactor_THz": 2.2, "log10_of_the_rate_per_second": {"r²SCAN": 9.0, "HSE06": 9.4, "DD-PBE0": 9.5, "HISS": 9.3, "HSE06, relaxed": 9.2}, "range_in_decades": 0.4}, "250 °C": {"prefactor_THz": 2.7, "log10_of_the_rate_per_second": {"r²SCAN": 10.1, "HSE06": 10.3, "DD-PBE0": 10.4, "HISS": 10.4, "HSE06, relaxed": 10.2}, "range_in_decades": 0.4}, "400 °C": {"prefactor_THz": 2.9, "log10_of_the_rate_per_second": {"r²SCAN": 10.6, "HSE06": 10.8, "DD-PBE0": 10.8, "HISS": 11.0, "HSE06, relaxed": 10.7}, "range_in_decades": 0.4}}, "notes": ["Its rates count the other saddle given too, while the barrier and the prefactor beside them are those of r²SCAN's highest alone. A height over it is from single points at both saddles, as the search left them, with spin tested only at a narrow gap. Relaxed HSE06 takes HSE06's."]}, {"hop": "the vacancy moves", "saddles_on_the_way": 2, "at_the_highest": "a rearrangement on the way", "film's_change": {"furthest_move": "O by 1.52 Å", "move_over_0.5_Å": "13 O and 1 Zn", "bonds_broken": "7 In–O, 1 Sn–O and 4 Zn–O", "bonds_made": "9 In–O and 3 Zn–O"}, "saddle": {"its_unstable_mode_moves_most": "O", "moving_O's_metals": "Zn at 2.00 Å (5 O), In at 2.03 Å (4 O), In at 2.16 Å (5 O)", "atoms_within_3.5_Å_of_the_moving_O_xyz": "O 0.00 0.00 0.00; Zn 1.56 0.15 1.24; In -0.63 1.83 -0.62; In -0.01 -2.13 -0.36; O 1.74 -2.11 0.69; O 1.10 1.97 1.87; In -2.61 -0.94 1.10; O 0.44 -1.80 -2.37; O -1.27 -2.53 1.26; O -1.60 0.33 2.79; O -3.18 0.85 0.20; O -2.61 -1.22 -1.66; In 2.03 -0.63 -2.59", "imaginary_wavenumber_cm⁻¹": 61}, "end": {"metals_about_the_emptied_site": "In2Zn2"}, "end_over_the_start_eV": {"r²SCAN": 0.17, "HSE06": 0.19, "DD-PBE0": 0.18, "HISS": 0.18, "HSE06, relaxed": 0.19}, "barrier_eV": {"r²SCAN": 0.37, "HSE06": 0.33, "DD-PBE0": 0.33, "HISS": 0.24, "HSE06, relaxed": 0.32}, "barrier's_range_across_methods": {"eV": 0.13, "percent_of_their_mean": 40}, "zero-point_change_eV": 0.03, "other_saddles_that_slow_it": [{"over_r²SCAN's_highest_eV": {"r²SCAN": -0.14, "HSE06": -0.08, "DD-PBE0": -0.08, "HISS": 0.04}, "imaginary_wavenumber_cm⁻¹": 107, "zero-point_change_eV": -0.02, "prefactor_THz": {"100 °C": 15.0, "250 °C": 14.0, "400 °C": 14.0}}], "rates": {"100 °C": {"prefactor_THz": 1.9, "log10_of_the_rate_per_second": {"r²SCAN": 7.3, "HSE06": 7.8, "DD-PBE0": 7.8, "HISS": 8.8, "HSE06, relaxed": 7.9}, "range_in_decades": 1.6}, "250 °C": {"prefactor_THz": 2.3, "log10_of_the_rate_per_second": {"r²SCAN": 8.8, "HSE06": 9.1, "DD-PBE0": 9.2, "HISS": 9.9, "HSE06, relaxed": 9.3}, "range_in_decades": 1.1}, "400 °C": {"prefactor_THz": 2.5, "log10_of_the_rate_per_second": {"r²SCAN": 9.6, "HSE06": 9.9, "DD-PBE0": 9.9, "HISS": 10.4, "HSE06, relaxed": 10.0}, "range_in_decades": 0.8}}, "notes": ["Its rates count the other saddle given too, while the barrier and the prefactor beside them are those of r²SCAN's highest alone. A height over it is from single points at both saddles, as the search left them, with spin tested only at a narrow gap. Relaxed HSE06 takes HSE06's."]}, {"hop": "the vacancy moves", "saddles_on_the_way": 2, "film's_change": {"furthest_move": "O by 1.94 Å", "move_over_0.5_Å": "22 O, 5 In and 3 Zn", "bonds_broken": "12 In–O, 1 Sn–O and 8 Zn–O", "bonds_made": "11 In–O and 6 Zn–O"}, "saddle": {"its_unstable_mode_moves_most": "O", "moving_O's_metals": "Zn at 1.89 Å (5 O), In at 2.07 Å (5 O), In at 2.18 Å (5 O)", "atoms_within_3.5_Å_of_the_moving_O_xyz": "O 0.00 0.00 0.00; Zn 1.32 -1.26 -0.48; In -1.44 0.88 1.20; In -0.59 0.65 -2.00; O -1.26 2.29 -0.52; O 1.20 -0.40 -2.38; In 1.92 1.35 1.58; O -2.17 -1.14 1.52; O 2.79 1.28 -0.47; O 1.19 -2.54 1.47; O 1.17 -0.18 2.95; O -0.16 2.03 2.45; In -0.64 -2.28 2.52", "imaginary_wavenumber_cm⁻¹": 70}, "end": {"metals_about_the_emptied_site": "In3Zn"}, "end_over_the_start_eV": {"r²SCAN": 0.66, "HSE06": 0.63, "DD-PBE0": 0.63, "HISS": 0.62, "HSE06, relaxed": 0.62}, "barrier_eV": {"r²SCAN": 0.94, "HSE06": 0.83, "DD-PBE0": 0.83, "HISS": 0.73, "HSE06, relaxed": 0.83}, "barrier's_range_across_methods": {"eV": 0.21, "percent_of_their_mean": 25}, "zero-point_change_eV": 0.06, "rates": {"100 °C": {"prefactor_THz": 1.2, "log10_of_the_rate_per_second": {"r²SCAN": -0.6, "HSE06": 0.8, "DD-PBE0": 0.8, "HISS": 2.2, "HSE06, relaxed": 0.8}, "range_in_decades": 2.8}, "250 °C": {"prefactor_THz": 1.6, "log10_of_the_rate_per_second": {"r²SCAN": 3.2, "HSE06": 4.2, "DD-PBE0": 4.2, "HISS": 5.2, "HSE06, relaxed": 4.2}, "range_in_decades": 2.0}, "400 °C": {"prefactor_THz": 1.8, "log10_of_the_rate_per_second": {"r²SCAN": 5.2, "HSE06": 6.0, "DD-PBE0": 6.0, "HISS": 6.8, "HSE06, relaxed": 6.0}, "range_in_decades": 1.6}}}]}, {"charge": "0", "start": {"vacant_O_site_in_the_perfect_film": {"its_metals_(and_how_many_O_each_has)": "Zn at 1.90 Å (4 O), Zn at 1.95 Å (4 O), In at 2.07 Å (6 O), In at 2.35 Å (6 O)", "Bader_charge_e": -1.28, "electron's_potential_energy_over_the_mean_at_O_eV": 0.01}, "trapped_electrons": {"of_the_highest_filled_level": "In with 4 O has 14% (and gains 0.53 e), Zn with 3 O has 11% (and gains 0.30 e)", "closest_of_those_metals": "In–Zn at 2.58 Å, against 3.11 in the perfect film"}}, "search": "12 relaxations at neighbouring places, 11 NEBs and 13 saddles", "ionising": "It can give electrons to the conduction band. In r²SCAN the lowest such way found has its top 0.03 eV over the start. That is only an upper bound, and has no rate, since the band lies well over its true edge at this k-point.", "hops": "None with a converged saddle and its electrons trapped all the way was found within about 3.5 eV, which doesn't show that there is none.", "notes": ["The search went on past any minimum in which its electrons stayed on the same two metals, or in the same lone pair of a Sn, Sb or Ge, and counted that as its own site."]}], "note_on_the_runs": "A run of rough relaxations has up to four, with the time of all and the steps of the longest.", "run_times": ["rough r²SCAN relaxations of a search, in our DFT code, 10 runs (149 atoms): 171 to 758 s each on 4 vCPUs (AMD EPYC, AMD EPYC 9755, Intel Xeon).", "rough r²SCAN bands, with their saddles and descents, in our DFT code, 65 runs (149 atoms): 159 to 5,562 s each on 4 vCPUs (AMD EPYC, AMD EPYC 9755, Intel Xeon).", "r²SCAN saddle search and single point, in our DFT code, 4 runs (149 atoms): 179 to 474 s each on 8 vCPUs (AMD EPYC, Intel Xeon).", "single points in HSE06, DD-PBE0, HISS, with the search for lower states, in our DFT code, 6 runs (149 atoms): 37 to 76 s each on one H100.", "HSE06 saddle search and single point, in our DFT code, 3 runs (149 atoms): 28 to 45 s each on one H100.", "r²SCAN relaxation and single point, in our DFT code, 3 runs (149 atoms): 126 to 554 s each on 8 vCPUs (AMD EPYC, Intel Xeon).", "HSE06 relaxation and single point, in our DFT code, 3 runs (149 atoms): 20 to 22 s each on one H100.", "the whole cell's rough r²SCAN force constants, by finite differences, in our DFT code, 5 runs (149 atoms): 148 to 184 s each on one H100.", "single points in r²SCAN, HSE06, DD-PBE0, HISS, with the search for lower states, in our DFT code, 3 runs (149 atoms): 42 to 56 s each on one H100."]}